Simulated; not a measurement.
{"material": "Fm-3m BaS(100) on Pm-3m K₃OI(100)", "family": "junctions of semiconductors and insulators", "design": {"substrate": "K3OI", "film": "BaS", "fit": 1}, "method": "One abrupt interface between two stoichiometric slabs in vacuum, at 0 K, with the film strained to the substrate. Indices are on the axes of each space group's standard setting. Each crystal was relaxed beforehand in r²SCAN+rVV10 in VASP. The learned potential PET-MAD ranked its faces and endings, and with D3 chose the arrangement, and but for magnetic metals and some other magnets set the film's thinning and inner displacements and each slab's far face, which DFT holds as they are. r²SCAN+rVV10 in our DFT code (PAW, 480 eV, dipole correction) relaxed up to 6 Å on each side of the interface, and the same atoms of each slab alone, for up to three pairs of endings. The values are those of the pair with the highest work of separation less the cost of its two cuts, which is the potential's less what the bare slabs gain in DFT. Band edges are those of the unstrained bulk crystals in HSE06, plus any spin–orbit shift from r²SCAN in VASP, lined up by the atoms' potentials in each slab's middle, and followed to the interface along any field there.", "check_against_measurements": {"summary": "The valence offsets were compared with published measurements on 103 pairs, whatever face was measured, and the conduction offsets on 40, many of them derived from measured gaps. They were 0.91 and 0.93 eV off (root mean square). Half of the valence offsets were within 0.38 eV, but 19 missed by over 1 eV, and the worst by 3.9 eV. Sorted afterwards, those with a face that is said to be made neutral by a partly filled plane, or with a warning of a field, did no better than predicting no change, and those with a gap of over 6 eV were about 1.2 eV off. The work and the dipole are unchecked. About a fifth of the library was added after this comparison: most of its magnets, ordered alloys and semimetals, every crystal of over 24 atoms, and those with Pr, Nd or a noble gas.", "properties": {"valence offset": {"bar": "missed, with a mean error in a change of 0.92 eV, against a bar of 0.35 and 1.76 for predicting no change", "least_change_taken_as_resolved": "0.95 eV"}, "conduction offset": {"bar": "missed, with a mean error in a change of 0.70 eV, against a bar of 0.35 and 1.42 for predicting no change", "least_change_taken_as_resolved": "0.95 eV"}}}, "known_limit": "Our DFT code often warns that a k-mesh, which is shifted off Γ, lacks the crystal's symmetry. For 107 bulk crystals with that warning, the HSE06 gaps were within 0.1 eV of VASP's. Its effect on the slabs is untested.", "warnings": ["Nothing tests how far the two crystals would react in time, or whether this interface could be grown. Other faces, endings or oxygen contents can give very different values."], "substrate": {"formula": "K3OI", "space_group": "Pm-3m", "lattice_lengths_A": [5.258, 5.258, 5.258], "face": "(100)", "cells_in_the_ending": 1, "outer_planes_before_relaxing": "K₂O, KI at 2.6 Å", "on_the_relaxed_bare_face": "each element's outermost atom lies at a depth of 0.0 Å for K, 0.2 Å for O and 2.7 Å for I", "hse06_gap_eV": 2.36, "r2scan_rvv10_gap_without_spin_orbit_coupling_eV": 1.57, "spin_orbit_coupling_included": true, "bare_ionisation_energy_eV": 3.18, "bare_electron_affinity_eV": 0.82}, "film": {"formula": "BaS", "space_group": "Fm-3m", "lattice_lengths_A": [6.388, 6.388, 6.388], "face": "(100)", "cells_in_the_ending": 1, "outer_planes_before_relaxing": "BaS, BaS at 3.2 Å", "on_the_relaxed_bare_face": "each element's outermost atom lies at a depth of 0.0 Å for S and 0.0 Å for Ba", "note": "The lattice lengths are the unstrained crystal's, and the bare levels the strained film's.", "hse06_gap_eV": 3.07, "r2scan_rvv10_gap_without_spin_orbit_coupling_eV": 2.5, "spin_orbit_coupling_included": true, "bare_ionisation_energy_eV": 5.21, "bare_electron_affinity_eV": 2.14}, "fit": "5 cells of BaS(100) on 4 of K₃OI(100), with [031] along [010], in 110.6 Å² and 140 atoms; the film is strained by +4.1% and +4.1% in the plane and −1.3% along its normal", "values": {"valence_offset_eV": -0.25, "conduction_offset_eV": 0.46, "work_of_separation_J_per_m2": 0.68, "shortest_distance_across_A": 2.58, "interface_dipole_eV": 1.78, "alignment": "straddling (type I), with the lower conduction edge in K₃OI and the higher valence edge in K₃OI"}, "standard_errors": {}, "definitions": {"valence_offset_eV": "The film's valence edge less the substrate's.", "conduction_offset_eV": "The film's conduction edge less the substrate's.", "work_of_separation_J_per_m2": "The energy to part the interface into two relaxed slabs, with the film still strained.", "shortest_distance_across_A": "The shortest distance between an atom of the substrate and one of the film.", "interface_dipole_eV": "How far joining raises the film's levels against the substrate's, from where a common vacuum level puts them."}, "search": ["the learned potential PET-MAD, with D3's dispersion, relaxed 32 placings of 2 pairs of endings, and has a work of separation of 0.70 J/m² for this one", "K₃OI ends, before relaxing and in one cell of its face, in K₂O, KI at 2.6 Å", "BaS ends, before relaxing and in one cell of its face, in BaS, BaS at 3.2 Å"], "other_endings": ["in the same DFT with K₃OI ending in KI, K₂O at 2.6 Å, which ranks 0.45 J/m² behind: valence offset −1.30 eV, conduction offset −0.59 eV, dipole +0.26 eV and work of separation 0.23 J/m², with a bare ionisation energy of 3.65 eV for K₃OI and S–K nearest across (its joined cell's furthest atom, of I, moved 0.22 Å)"], "bonding": "shortest distance across 2.58 Å (Ba–O, the film's atom first); contacts within 1.17 times their covalent radii and 0.7 Å of both atoms' shortest: Ba–O 3.6 per nm² at 2.58 Å, S–K 7.2 per nm² at 3.00–3.32 Å", "structure": {"cell_A": [[10.516, 0.0, 0.0], [0.0, 10.516, 0.0], [0.0, 0.0, 50.4]], "symbols": "K I K K O K I K K O K I K K O K I K K O K I K K O K I K K O K I K K O K I K K O K I K K O K I K K O K I K K O K I K K O K I K K O K I K K O K I K K O K I K K O Ba S Ba S Ba S Ba S Ba S Ba S Ba S Ba S Ba S Ba S Ba S Ba S Ba S Ba S Ba S Ba S Ba S Ba S Ba S Ba S Ba S Ba S Ba S Ba S Ba S Ba S Ba S Ba S Ba S Ba S", "substrate_atoms": 80, "positions_from_the_learned_potential_A": [[2.63, 2.63, 6.82], [10.51, 0.0, 6.91], [0.01, 2.64, 9.41], [2.62, 0.0, 9.41], [2.63, 2.63, 9.35], [2.63, 2.63, 12.01], [0.0, 0.0, 12.01], [0.0, 2.63, 14.64], [2.63, 0.0, 14.64], [2.63, 2.63, 14.64], [2.63, 2.63, 17.26], [0.0, 0.0, 17.26], [0.0, 2.63, 19.89], [2.63, 0.0, 19.89], [2.63, 2.63, 19.89], [2.46, 2.46, 22.51], [0.0, 10.51, 22.44], [10.2, 2.55, 25.02], [2.83, 10.03, 25.08], [2.21, 2.06, 25.19], [2.63, 7.89, 6.82], [10.51, 5.26, 6.91], [0.01, 7.89, 9.41], [2.62, 5.26, 9.41], [2.63, 7.89, 9.35], [2.63, 7.89, 12.01], [0.0, 5.26, 12.01], [0.0, 7.89, 14.64], [2.63, 5.26, 14.64], [2.63, 7.89, 14.64], [2.63, 7.89, 17.26], [0.0, 5.26, 17.26], [0.0, 7.89, 19.89], [2.63, 5.26, 19.89], [2.63, 7.89, 19.89], [2.8, 7.72, 22.51], [10.51, 5.25, 22.57], [0.33, 7.95, 25.03], [2.72, 4.93, 25.02], [3.21, 7.47, 25.18], [7.89, 2.63, 6.82], [5.25, 0.0, 6.91], [5.27, 2.64, 9.41], [7.88, 0.0, 9.41], [7.89, 2.63, 9.35], [7.89, 2.63, 12.01], [5.26, 0.0, 12.01], [5.26, 2.63, 14.64], [7.89, 0.0, 14.64], [7.89, 2.63, 14.64], [7.89, 2.63, 17.26], [5.26, 0.0, 17.26], [5.26, 2.63, 19.89], [7.89, 0.0, 19.89], [7.89, 2.63, 19.89], [7.71, 2.8, 22.51], [5.25, 0.0, 22.43], [4.78, 2.39, 25.07], [7.66, 0.49, 25.06], [7.31, 3.05, 25.18], [7.89, 7.89, 6.82], [5.25, 5.26, 6.91], [5.27, 7.89, 9.41], [7.88, 5.26, 9.41], [7.89, 7.89, 9.35], [7.89, 7.89, 12.01], [5.26, 5.26, 12.01], [5.26, 7.89, 14.64], [7.89, 5.26, 14.64], [7.89, 7.89, 14.64], [7.89, 7.89, 17.26], [5.26, 5.26, 17.26], [5.26, 7.89, 19.89], [7.89, 5.26, 19.89], [7.89, 7.89, 19.89], [8.05, 8.05, 22.51], [5.26, 5.26, 22.43], [5.73, 8.14, 25.05], [7.81, 5.59, 25.02], [8.31, 8.46, 25.18], [5.27, 0.0, 43.56], [6.33, 3.16, 43.58], [6.33, 3.17, 40.49], [5.27, 0.01, 40.49], [5.27, 0.01, 37.32], [6.33, 3.17, 37.32], [6.33, 3.17, 34.16], [5.27, 0.01, 34.16], [5.27, 0.0, 30.91], [6.36, 3.11, 31.0], [6.72, 3.13, 27.68], [5.26, 10.51, 27.28], [7.38, 6.31, 43.56], [8.43, 9.47, 43.58], [8.43, 9.48, 40.49], [7.37, 6.32, 40.49], [7.38, 6.32, 37.32], [8.43, 9.48, 37.32], [8.43, 9.48, 34.16], [7.38, 6.32, 34.16], [7.28, 6.31, 31.02], [8.37, 9.44, 30.99], [8.39, 9.07, 27.68], [7.43, 6.15, 27.94], [1.07, 8.42, 43.56], [2.12, 1.06, 43.58], [2.12, 1.06, 40.49], [1.06, 8.42, 40.49], [1.07, 8.43, 37.32], [2.12, 1.06, 37.32], [2.12, 1.06, 34.16], [1.07, 8.43, 34.16], [1.06, 8.52, 31.02], [2.17, 1.1, 31.0], [2.15, 1.45, 27.68], [0.91, 8.39, 27.94], [3.17, 4.21, 43.56], [4.22, 7.37, 43.58], [4.23, 7.37, 40.49], [3.17, 4.22, 40.49], [3.17, 4.22, 37.32], [4.22, 7.37, 37.32], [4.22, 7.37, 34.16], [3.17, 4.22, 34.16], [3.27, 4.22, 31.02], [4.19, 7.43, 30.99], [3.82, 7.4, 27.68], [3.14, 4.36, 27.94], [9.48, 2.11, 43.56], [0.02, 5.26, 43.58], [0.02, 5.27, 40.49], [9.48, 2.11, 40.49], [9.48, 2.12, 37.32], [0.02, 5.27, 37.32], [0.02, 5.27, 34.16], [9.48, 2.12, 34.16], [9.48, 2.01, 31.02], [0.02, 5.27, 31.11], [0.02, 5.26, 28.22], [9.63, 2.14, 27.94]], "relaxed_positions_A": [[2.63, 2.63, 6.82], [10.51, 0.0, 6.91], [0.01, 2.64, 9.41], [2.62, 0.0, 9.41], [2.63, 2.63, 9.35], [2.63, 2.63, 12.01], [0.0, 0.0, 12.01], [0.0, 2.63, 14.64], [2.63, 0.0, 14.64], [2.63, 2.63, 14.64], [2.63, 2.63, 17.26], [0.0, 0.0, 17.26], [0.0, 2.63, 19.89], [2.63, 0.0, 19.89], [2.63, 2.63, 19.89], [2.48, 2.45, 22.51], [0.0, 10.52, 22.41], [10.21, 2.54, 25.03], [2.84, 10.02, 25.11], [2.22, 2.05, 25.19], [2.63, 7.89, 6.82], [10.51, 5.26, 6.91], [0.01, 7.89, 9.41], [2.62, 5.26, 9.41], [2.63, 7.89, 9.35], [2.63, 7.89, 12.01], [0.0, 5.26, 12.01], [0.0, 7.89, 14.64], [2.63, 5.26, 14.64], [2.63, 7.89, 14.64], [2.63, 7.89, 17.26], [0.0, 5.26, 17.26], [0.0, 7.89, 19.89], [2.63, 5.26, 19.89], [2.63, 7.89, 19.89], [2.81, 7.74, 22.51], [10.52, 5.26, 22.56], [0.31, 7.97, 25.03], [2.73, 4.95, 25.03], [3.22, 7.47, 25.19], [7.89, 2.63, 6.82], [5.25, 0.0, 6.91], [5.27, 2.64, 9.41], [7.88, 0.0, 9.41], [7.89, 2.63, 9.35], [7.89, 2.63, 12.01], [5.26, 0.0, 12.01], [5.26, 2.63, 14.64], [7.89, 0.0, 14.64], [7.89, 2.63, 14.64], [7.89, 2.63, 17.26], [5.26, 0.0, 17.26], [5.26, 2.63, 19.89], [7.89, 0.0, 19.89], [7.89, 2.63, 19.89], [7.71, 2.78, 22.51], [5.26, 0.0, 22.42], [4.77, 2.4, 25.11], [7.67, 0.49, 25.1], [7.31, 3.05, 25.19], [7.89, 7.89, 6.82], [5.25, 5.26, 6.91], [5.27, 7.89, 9.41], [7.88, 5.26, 9.41], [7.89, 7.89, 9.35], [7.89, 7.89, 12.01], [5.26, 5.26, 12.01], [5.26, 7.89, 14.64], [7.89, 5.26, 14.64], [7.89, 7.89, 14.64], [7.89, 7.89, 17.26], [5.26, 5.26, 17.26], [5.26, 7.89, 19.89], [7.89, 5.26, 19.89], [7.89, 7.89, 19.89], [8.04, 8.06, 22.51], [5.26, 5.26, 22.4], [5.75, 8.13, 25.1], [7.79, 5.57, 25.03], [8.3, 8.47, 25.19], [5.27, -0.0, 43.57], [6.32, 3.15, 43.59], [6.33, 3.16, 40.5], [5.27, 0.0, 40.5], [5.27, 0.01, 37.33], [6.32, 3.16, 37.33], [6.32, 3.16, 34.17], [5.27, 0.01, 34.17], [5.27, 0.0, 30.93], [6.36, 3.1, 31.0], [6.71, 3.12, 27.7], [5.26, 10.52, 27.32], [7.37, 6.3, 43.57], [8.43, 9.46, 43.59], [8.43, 9.47, 40.5], [7.37, 6.31, 40.5], [7.37, 6.32, 37.33], [8.43, 9.47, 37.33], [8.43, 9.47, 34.17], [7.37, 6.32, 34.17], [7.27, 6.31, 31.04], [8.37, 9.43, 31.0], [8.38, 9.07, 27.7], [7.41, 6.15, 27.94], [1.06, 8.41, 43.57], [2.12, 1.05, 43.59], [2.12, 1.06, 40.5], [1.06, 8.42, 40.5], [1.06, 8.42, 37.33], [2.12, 1.06, 37.33], [2.12, 1.06, 34.17], [1.06, 8.42, 34.17], [1.06, 8.52, 31.04], [2.17, 1.09, 31.0], [2.15, 1.45, 27.7], [0.91, 8.39, 27.94], [3.17, 4.2, 43.57], [4.22, 7.36, 43.59], [4.22, 7.37, 40.5], [3.16, 4.21, 40.5], [3.17, 4.21, 37.33], [4.22, 7.37, 37.33], [4.22, 7.37, 34.17], [3.17, 4.21, 34.17], [3.27, 4.21, 31.04], [4.18, 7.42, 31.0], [3.82, 7.4, 27.7], [3.15, 4.36, 27.94], [9.48, 2.1, 43.57], [0.01, 5.25, 43.59], [0.02, 5.26, 40.5], [9.47, 2.11, 40.5], [9.48, 2.11, 37.33], [0.01, 5.26, 37.33], [0.01, 5.26, 34.17], [9.48, 2.11, 34.17], [9.48, 2.01, 31.04], [0.01, 5.26, 31.1], [0.01, 5.26, 28.22], [9.63, 2.14, 27.94]], "largest_force_eV_per_A": 0.047}, "notes_on_the_results": {"warnings": ["In the slab of BaS, the elements' potentials have shifted from the bulk's by amounts that differ by 0.30 eV, and their mean places its edges."]}, "run_times": ["structure search with the learned potential PET-MAD and D3 (140 atoms): 211 s on 16 vCPUs (AMD EPYC).", "r²SCAN+rVV10 potentials and edges of a bulk crystal in our DFT code, 2 runs (2 to 5 atoms): 5 to 9 s each on 16 vCPUs (AMD EPYC).", "HSE06 band edges of a bulk crystal in our DFT code, 2 runs (2 to 5 atoms): 8 to 16 s each on 16 vCPUs (AMD EPYC, Intel Xeon).", "r²SCAN+rVV10 relaxation of a slab in our DFT code, 5 runs (60 to 140 atoms): 32 to 451 s each on 16 vCPUs (AMD EPYC, Intel Xeon).", "r²SCAN+rVV10 single point of a slab in our DFT code, 5 runs (60 to 140 atoms): 24 to 227 s each on 16 vCPUs (Intel Xeon)."]}